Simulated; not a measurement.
{"formula": "RhPt3Sb4", "space_group": "P2/m", "property": "plasma frequency and Fermi velocity", "method": {"name": "r²SCAN", "program": "The DFT code and BoltzTraP2 26.3.1", "known_error": "In our tests on 28 metals, its plasma frequencies missed the measured ones by 13% in the median and were mostly too high, most of all in the magnets Fe and FeSn, at 1.7 and 2.6 times the measured."}, "notes": ["BoltzTraP2 interpolated the bands from 7104 irreducible k-points. The sums over the Fermi surface are at 300 K, without spin–orbit coupling. The plasma frequency is Drude's, unscreened. All electrons are taken to have one mean free path λ, which isn't calculated. Correlations that make electrons heavier are left out."], "structure": {"cell": {"a": 5.532, "b": 4.125, "c": 7.151, "beta": 90.15}, "sites": [["Rh", "1a", 0, 0, 0], ["Pt", "1d", 0.5, 0, 0], ["Pt", "1f", 0, 0.5, 0.5], ["Pt", "1h", 0.5, 0.5, 0.5], ["Sb", "2m", 0.2472, 0, 0.3286], ["Sb", "2n", 0.243, 0.5, 0.838]], "relaxed_in": "r²SCAN", "starting_structure": "a guess, made by putting other elements into another crystal's structure, and relaxing or resizing it with learned potentials"}, "values": {"plasma_frequency_eV": 5.64, "rms_fermi_velocity_1e5_m_per_s": 7.46, "resistivity_times_mean_free_path_1e-16_ohm_m2": 12.5, "lowest_plasma_frequency_eV": 5.34, "highest_plasma_frequency_eV": 5.9, "resistivity_times_mean_free_path_along_best_axis_1e-16_ohm_m2": 11.4, "resistivity_times_mean_free_path_along_worst_axis_1e-16_ohm_m2": 14.3}, "ground_state": {"method": "r²SCAN", "program": "dft", "energy_above_hull_meV_per_atom": 10, "magnetic_order": "none"}, "notes_on_the_results": {"notes": ["The plasma frequency is 5.90 eV along b, 5.67 at 9° from a and 5.34 at 9° from the normal to the ab plane, with a root mean square of 5.64. On their own k-mesh, these sums have 0.45 states per eV and atom at the Fermi level.", "The resistivity times λ is 11.4 × 10⁻¹⁶ Ω m² along b, 12.2 at 6° from a and 14.3 at 6° from the normal to the ab plane, with a harmonic mean of 12.5."]}, "run_times": {"this_property": ["r²SCAN single point with band energies, 14 runs (8 atoms, 280 k-points): from 11 s (bands at 130 k-points) to 48 s (bands at 1,421 k-points) on 16 vCPUs (AMD EPYC), summing to 5.8 min.", "BoltzTraP2, band interpolation and Boltzmann transport, 4 runs (8 atoms, 6 bands): from 7 s (130 irreducible k-points) to 39 s (2,507 irreducible k-points) on 4 vCPUs (AMD EPYC), summing to 68 s.", "BoltzTraP2, band interpolation and Boltzmann transport (8 atoms, 6 bands, 7,104 irreducible k-points): 2.2 min on 32 vCPUs (AMD EPYC).", "Together these used 2.8 vCPU-hours."]}}